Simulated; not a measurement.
{"material": "P-4m2 HgCdTe₂(100) [zincblende (110)] on R3m BaTiO₃(11-20)", "family": "junctions of semiconductors and insulators", "design": {"substrate": "BaTiO3 R3m", "film": "HgCdTe2", "fit": 1}, "method": "One abrupt interface between two stoichiometric slabs in vacuum, at 0 K, with the film strained to the substrate. Indices are on the axes of each space group's standard setting. Each crystal was relaxed beforehand in r²SCAN+rVV10 in VASP. The learned potential PET-MAD ranked its faces and endings, and with D3 chose the arrangement, and but for magnetic metals and some other magnets set the film's thinning and inner displacements and each slab's far face, which DFT holds as they are. r²SCAN+rVV10 in our DFT code (PAW, 480 eV, dipole correction) relaxed up to 6 Å on each side of the interface, and the same atoms of each slab alone, for up to three pairs of endings. The values are those of the pair with the highest work of separation less the cost of its two cuts, which is the potential's less what the bare slabs gain in DFT. Band edges are those of the unstrained bulk crystals in HSE06, plus any spin–orbit shift from r²SCAN in VASP, lined up by the atoms' potentials in each slab's middle, and followed to the interface along any field there.", "check_against_measurements": {"summary": "The valence offsets were compared with published measurements on 103 pairs, whatever face was measured, and the conduction offsets on 40, many of them derived from measured gaps. They were 0.91 and 0.93 eV off (root mean square). Half of the valence offsets were within 0.38 eV, but 19 missed by over 1 eV, and the worst by 3.9 eV. Sorted afterwards, those with a face that is said to be made neutral by a partly filled plane, or with a warning of a field, did no better than predicting no change, and those with a gap of over 6 eV were about 1.2 eV off. The work and the dipole are unchecked. About a fifth of the library was added after this comparison: most of its magnets, ordered alloys and semimetals, every crystal of over 24 atoms, and those with Pr, Nd or a noble gas.", "properties": {"valence offset": {"bar": "missed, with a mean error in a change of 0.92 eV, against a bar of 0.35 and 1.76 for predicting no change", "least_change_taken_as_resolved": "0.95 eV"}, "conduction offset": {"bar": "missed, with a mean error in a change of 0.70 eV, against a bar of 0.35 and 1.42 for predicting no change", "least_change_taken_as_resolved": "0.95 eV"}}}, "warnings": ["Spin–orbit coupling may close or invert HgCdTe₂'s gap, which these edges don't allow for, so they may be out by a few tenths of an eV.", "Under this face, HgCdTe₂'s ordered cell has planes with unlike shares of Hg and Cd, where a random alloy's are alike. So its bare levels and the values belong to this ordering and ending, and needn't be the alloy's.", "HgCdTe₂ is a small ordered cell, which stands for a crystal whose mixed atoms are usually disordered. Its gap and band edges may differ from a random one's by a few tenths of an eV.", "Nothing tests how far the two crystals would react in time, or whether this interface could be grown. Other faces, endings or oxygen contents can give very different values."], "caution": "Some of these results are doubtful; see the notes after them.", "substrate": {"formula": "BaTiO3", "space_group": "R3m", "lattice_lengths_A": [5.654, 5.654, 6.944], "face": "(11-20)", "cells_in_the_ending": 1, "outer_planes_before_relaxing": "O, BaTiO at 1.4 Å, O₂ at 2.8 Å (the cut goes through a plane of O₂, and leaves it partly filled, with O)", "on_the_relaxed_bare_face": "each element's outermost atom lies at a depth of 0.0 Å for O, 1.0 Å for Ba and 1.2 Å for Ti", "hse06_gap_eV": 3.67, "r2scan_rvv10_gap_without_spin_orbit_coupling_eV": 2.6, "spin_orbit_coupling_included": true, "bare_ionisation_energy_eV": 7.02, "bare_electron_affinity_eV": 3.35}, "film": {"formula": "HgCdTe2", "space_group": "P-4m2", "lattice_lengths_A": [4.609, 4.609, 6.555], "face": "(100)", "cells_in_the_ending": 1, "outer_planes_before_relaxing": "CdTe, HgTe at 2.3 Å", "on_the_relaxed_bare_face": "each element's outermost atom lies at a depth of 0.0 Å for Te, 0.8 Å for Cd and 2.4 Å for Hg", "note": "The lattice lengths are the unstrained crystal's, and the bare levels the strained film's.", "hse06_gap_eV": 0.43, "r2scan_rvv10_gap_without_spin_orbit_coupling_eV": 0.29, "spin_orbit_coupling_included": true, "bare_ionisation_energy_eV": 5.1, "bare_electron_affinity_eV": 4.66}, "fit": "3 cells of HgCdTe₂(100) on 4 of BaTiO₃(11-20), with [01-1] along [1-10-1], in 90.7 Å² and 200 atoms; the film is strained by +0.2% and −0.2% in the plane and +0.1% along its normal", "values": {"valence_offset_eV": 2.74, "conduction_offset_eV": -0.5, "work_of_separation_J_per_m2": 0.49, "shortest_distance_across_A": 2.29, "interface_dipole_eV": 0.82, "alignment": "straddling (type I), with the lower conduction edge in HgCdTe₂ and the higher valence edge in HgCdTe₂"}, "standard_errors": {}, "definitions": {"valence_offset_eV": "The film's valence edge less the substrate's.", "conduction_offset_eV": "The film's conduction edge less the substrate's.", "work_of_separation_J_per_m2": "The energy to part the interface into two relaxed slabs, with the film still strained.", "shortest_distance_across_A": "The shortest distance between an atom of the substrate and one of the film.", "interface_dipole_eV": "How far joining raises the film's levels against the substrate's, from where a common vacuum level puts them."}, "search": ["the learned potential PET-MAD, with D3's dispersion, relaxed 32 placings of 2 pairs of endings, and has a work of separation of 0.52 J/m² for this one", "BaTiO₃ ends, before relaxing and in one cell of its face, in O, BaTiO at 1.4 Å, O₂ at 2.8 Å (the cut goes through a plane of O₂, and leaves it partly filled, with O)", "HgCdTe₂ ends, before relaxing and in one cell of its face, in CdTe, HgTe at 2.3 Å", "HgCdTe₂'s indices are on its ordered cell's axes, and its (100) is the (110) face of its parent zincblende"], "other_endings": ["in the same DFT with HgCdTe₂ ending in HgTe, CdTe at 2.3 Å, which ranks 0.18 J/m² behind: valence offset +2.00 eV, conduction offset −1.24 eV, dipole +0.19 eV and work of separation 0.30 J/m², with a bare ionisation energy of 5.21 eV for HgCdTe₂ and Hg–O nearest across (its joined cell's furthest atom, of Hg, moved 0.84 Å)"], "bonding": "shortest distance across 2.29 Å (Cd–O, the film's atom first); contacts within 1.17 times their covalent radii and 0.7 Å of both atoms' shortest: Cd–O 3.3 per nm² at 2.29–2.30 Å, Te–Ti 1.1 per nm² at 3.34 Å, Te–Ba 5.5 per nm² at 3.42–3.97 Å", "structure": {"cell_A": [[8.003, 0.0, 0.0], [0.031, 11.329, 0.0], [0.0, 0.0, 56.0]], "symbols": "O Ba Ti O O O Ba Ti O O O Ba Ti O O O Ba Ti O O O Ba Ti O O O Ba Ti O O O Ba Ti O O O Ba Ti O O O Ba Ti O O O Ba Ti O O O Ba Ti O O O Ba Ti O O O Ba Ti O O O Ba Ti O O O Ba Ti O O O Ba Ti O O O Ba Ti O O O Ba Ti O O O Ba Ti O O O Ba Ti O O O Ba Ti O O O Ba Ti O O O Ba Ti O O O Ba Ti O O O Ba Ti O O O Ba Ti O O O Ba Ti O O O Ba Ti O O Hg Te Cd Te Hg Te Cd Te Hg Te Cd Te Hg Te Cd Te Hg Te Cd Te Hg Te Cd Te Hg Te Cd Te Hg Te Cd Te Hg Te Cd Te Hg Te Cd Te Hg Te Cd Te Hg Te Cd Te Hg Te Cd Te Hg Te Cd Te Hg Te Cd Te", "substrate_atoms": 140, "positions_from_the_learned_potential_A": [[1.98, 4.23, 6.86], [4.0, 5.64, 7.89], [2.0, 3.03, 8.11], [3.96, 2.67, 8.03], [1.97, 4.16, 9.53], [1.96, 1.24, 9.37], [4.01, 2.82, 10.89], [2.06, 0.08, 10.83], [3.94, 5.61, 10.84], [1.96, 1.34, 12.25], [1.97, 4.17, 12.29], [4.01, 5.66, 13.68], [2.05, 2.89, 13.68], [3.94, 2.77, 13.68], [1.97, 4.17, 15.08], [1.96, 1.34, 15.12], [4.01, 2.83, 16.51], [2.04, 0.05, 16.51], [3.95, 5.6, 16.51], [1.96, 1.34, 17.91], [1.97, 4.17, 17.94], [4.01, 5.66, 19.34], [2.05, 2.89, 19.34], [3.94, 2.77, 19.34], [1.97, 4.18, 20.75], [1.96, 1.33, 20.8], [4.01, 2.81, 22.11], [2.03, 0.04, 22.18], [3.91, 5.61, 22.17], [1.96, 1.3, 23.6], [1.97, 4.22, 23.55], [3.98, 5.7, 25.5], [1.98, 2.96, 24.82], [4.04, 2.61, 24.83], [2.24, 3.92, 26.28], [1.99, 9.9, 6.86], [4.01, 11.31, 7.89], [2.02, 8.7, 8.11], [3.98, 8.33, 8.03], [1.99, 9.82, 9.53], [1.97, 6.91, 9.37], [4.02, 8.49, 10.89], [2.07, 5.74, 10.83], [3.96, 11.28, 10.84], [1.98, 7.0, 12.25], [1.98, 9.83, 12.29], [4.03, 11.33, 13.68], [2.06, 8.55, 13.68], [3.96, 8.44, 13.68], [1.98, 9.83, 15.08], [1.98, 7.0, 15.12], [4.02, 8.49, 16.51], [2.05, 5.72, 16.51], [3.96, 11.27, 16.51], [1.98, 7.0, 17.91], [1.98, 9.83, 17.94], [4.03, 11.33, 19.34], [2.06, 8.55, 19.34], [3.96, 8.44, 19.34], [1.99, 9.81, 20.77], [1.97, 7.0, 20.79], [4.02, 8.47, 22.16], [2.09, 5.68, 22.12], [3.94, 11.25, 22.18], [1.98, 6.99, 23.62], [1.94, 9.89, 23.79], [4.01, 11.3, 24.89], [2.07, 8.28, 24.92], [3.95, 8.45, 25.02], [1.81, 7.29, 26.43], [5.98, 4.23, 6.86], [8.0, 5.64, 7.89], [6.01, 3.03, 8.11], [7.96, 2.67, 8.03], [5.97, 4.16, 9.53], [5.96, 1.24, 9.37], [8.01, 2.82, 10.89], [6.06, 0.08, 10.83], [7.94, 5.61, 10.84], [5.96, 1.34, 12.25], [5.97, 4.17, 12.29], [8.02, 5.66, 13.68], [6.05, 2.89, 13.68], [7.94, 2.77, 13.68], [5.97, 4.17, 15.08], [5.96, 1.34, 15.12], [8.01, 2.83, 16.51], [6.04, 0.05, 16.51], [7.95, 5.6, 16.51], [5.96, 1.34, 17.91], [5.97, 4.17, 17.94], [8.02, 5.66, 19.34], [6.05, 2.89, 19.34], [7.94, 2.77, 19.34], [5.97, 4.16, 20.7], [5.97, 1.33, 20.8], [7.99, 2.83, 22.13], [6.08, 0.03, 22.17], [7.94, 5.63, 22.21], [6.05, 1.19, 23.64], [5.99, 4.13, 23.44], [7.99, 5.6, 25.24], [5.93, 3.0, 24.86], [0.03, 2.7, 24.96], [5.91, 4.16, 26.13], [5.99, 9.9, 6.86], [8.01, 11.31, 7.89], [6.02, 8.7, 8.11], [7.98, 8.33, 8.03], [5.99, 9.82, 9.53], [5.97, 6.91, 9.37], [8.02, 8.49, 10.89], [6.07, 5.74, 10.83], [7.96, 11.28, 10.84], [5.98, 7.0, 12.25], [5.99, 9.83, 12.29], [8.03, 11.33, 13.68], [6.06, 8.55, 13.68], [7.96, 8.44, 13.68], [5.99, 9.83, 15.08], [5.98, 7.0, 15.12], [8.02, 8.49, 16.51], [6.06, 5.72, 16.51], [7.97, 11.27, 16.51], [5.98, 7.0, 17.91], [5.99, 9.83, 17.94], [8.03, 11.33, 19.34], [6.06, 8.55, 19.34], [7.96, 8.44, 19.34], [5.99, 9.83, 20.71], [5.97, 7.02, 20.83], [8.03, 8.48, 22.17], [6.08, 5.76, 22.26], [7.99, 11.24, 22.17], [5.94, 6.91, 23.71], [5.96, 9.79, 23.48], [0.08, 11.32, 25.08], [6.04, 8.74, 24.98], [7.86, 8.46, 24.98], [5.99, 10.15, 26.13], [1.25, 10.32, 48.34], [4.15, 3.9, 49.14], [3.0, 3.07, 46.7], [2.98, 0.23, 46.6], [1.61, 10.6, 44.32], [4.25, 3.98, 44.32], [2.94, 3.01, 42.01], [2.94, 0.19, 42.01], [1.61, 10.6, 39.71], [4.25, 3.98, 39.7], [2.94, 3.01, 37.4], [2.94, 0.19, 37.4], [1.61, 10.6, 35.09], [4.25, 3.98, 35.09], [2.94, 3.01, 32.78], [2.94, 0.19, 32.78], [1.47, 10.68, 30.53], [4.15, 3.91, 30.42], [2.6, 2.91, 28.3], [2.66, 0.09, 28.03], [6.56, 2.77, 48.34], [1.5, 7.67, 49.14], [0.34, 6.85, 46.7], [0.32, 4.01, 46.6], [6.92, 3.04, 44.32], [1.59, 7.76, 44.32], [0.29, 6.79, 42.01], [0.28, 3.96, 42.01], [6.92, 3.04, 39.71], [1.59, 7.76, 39.7], [0.29, 6.79, 37.4], [0.28, 3.96, 37.4], [6.92, 3.04, 35.09], [1.59, 7.76, 35.09], [0.29, 6.79, 32.78], [0.28, 3.96, 32.78], [6.78, 3.04, 30.57], [1.86, 7.87, 30.66], [0.73, 6.92, 28.37], [0.17, 4.14, 28.5], [3.91, 6.55, 48.34], [6.81, 0.12, 49.14], [5.69, 10.62, 46.7], [5.67, 7.79, 46.6], [4.26, 6.82, 44.32], [6.91, 0.2, 44.32], [5.63, 10.57, 42.01], [5.63, 7.74, 42.01], [4.26, 6.82, 39.71], [6.91, 0.2, 39.7], [5.63, 10.57, 37.4], [5.63, 7.74, 37.4], [4.26, 6.82, 35.09], [6.91, 0.2, 35.09], [5.63, 10.57, 32.78], [5.63, 7.74, 32.78], [4.48, 6.72, 30.38], [6.76, 0.17, 30.36], [5.3, 10.2, 28.3], [5.9, 7.48, 28.06]], "relaxed_positions_A": [[1.98, 4.23, 6.86], [4.0, 5.64, 7.89], [2.0, 3.03, 8.11], [3.96, 2.67, 8.03], [1.97, 4.16, 9.53], [1.96, 1.24, 9.37], [4.01, 2.82, 10.89], [2.06, 0.08, 10.83], [3.94, 5.61, 10.84], [1.96, 1.34, 12.25], [1.97, 4.17, 12.29], [4.01, 5.66, 13.68], [2.05, 2.89, 13.68], [3.94, 2.77, 13.68], [1.97, 4.17, 15.08], [1.96, 1.34, 15.12], [4.01, 2.83, 16.51], [2.04, 0.05, 16.51], [3.95, 5.6, 16.51], [1.96, 1.34, 17.91], [1.97, 4.17, 17.94], [4.01, 5.66, 19.34], [2.05, 2.89, 19.34], [3.94, 2.77, 19.34], [1.97, 4.19, 20.74], [1.96, 1.35, 20.78], [4.02, 2.81, 22.11], [2.03, 0.03, 22.19], [3.92, 5.63, 22.16], [1.97, 1.31, 23.59], [1.97, 4.25, 23.56], [3.96, 5.69, 25.46], [1.98, 2.96, 24.82], [4.05, 2.61, 24.81], [2.26, 3.91, 26.28], [1.99, 9.9, 6.86], [4.01, 11.31, 7.89], [2.02, 8.7, 8.11], [3.98, 8.33, 8.03], [1.99, 9.82, 9.53], [1.97, 6.91, 9.37], [4.02, 8.49, 10.89], [2.07, 5.74, 10.83], [3.96, 11.28, 10.84], [1.98, 7.0, 12.25], [1.98, 9.83, 12.29], [4.03, 11.33, 13.68], [2.06, 8.55, 13.68], [3.96, 8.44, 13.68], [1.98, 9.83, 15.08], [1.98, 7.0, 15.12], [4.02, 8.49, 16.51], [2.05, 5.72, 16.51], [3.96, 11.27, 16.51], [1.98, 7.0, 17.91], [1.98, 9.83, 17.94], [4.03, 11.33, 19.34], [2.06, 8.55, 19.34], [3.96, 8.44, 19.34], [1.99, 9.81, 20.76], [1.97, 7.0, 20.78], [4.02, 8.48, 22.16], [2.09, 5.68, 22.12], [3.95, 11.26, 22.16], [1.97, 7.02, 23.6], [1.94, 9.92, 23.74], [4.02, 11.31, 24.88], [2.05, 8.3, 24.92], [3.94, 8.47, 25.0], [1.8, 7.28, 26.4], [5.98, 4.23, 6.86], [8.0, 5.64, 7.89], [6.01, 3.03, 8.11], [7.96, 2.67, 8.03], [5.97, 4.16, 9.53], [5.96, 1.24, 9.37], [8.01, 2.82, 10.89], [6.06, 0.08, 10.83], [7.94, 5.61, 10.84], [5.96, 1.34, 12.25], [5.97, 4.17, 12.29], [8.02, 5.66, 13.68], [6.05, 2.89, 13.68], [7.94, 2.77, 13.68], [5.97, 4.17, 15.08], [5.96, 1.34, 15.12], [8.01, 2.83, 16.51], [6.04, 0.05, 16.51], [7.95, 5.6, 16.51], [5.96, 1.34, 17.91], [5.97, 4.17, 17.94], [8.02, 5.66, 19.34], [6.05, 2.89, 19.34], [7.94, 2.77, 19.34], [5.97, 4.16, 20.69], [5.97, 1.34, 20.79], [7.99, 2.82, 22.13], [6.08, 0.04, 22.16], [7.95, 5.64, 22.2], [6.05, 1.2, 23.62], [5.98, 4.14, 23.43], [7.98, 5.61, 25.22], [5.93, 3.01, 24.85], [0.03, 2.71, 24.94], [5.9, 4.18, 26.11], [5.99, 9.9, 6.86], [8.01, 11.31, 7.89], [6.02, 8.7, 8.11], [7.98, 8.33, 8.03], [5.99, 9.82, 9.53], [5.97, 6.91, 9.37], [8.02, 8.49, 10.89], [6.07, 5.74, 10.83], [7.96, 11.28, 10.84], [5.98, 7.0, 12.25], [5.99, 9.83, 12.29], [8.03, 11.33, 13.68], [6.06, 8.55, 13.68], [7.96, 8.44, 13.68], [5.99, 9.83, 15.08], [5.98, 7.0, 15.12], [8.02, 8.49, 16.51], [6.06, 5.72, 16.51], [7.97, 11.27, 16.51], [5.98, 7.0, 17.91], [5.99, 9.83, 17.94], [8.03, 11.33, 19.34], [6.06, 8.55, 19.34], [7.96, 8.44, 19.34], [5.99, 9.84, 20.7], [5.97, 7.03, 20.82], [8.02, 8.49, 22.18], [6.08, 5.76, 22.25], [7.99, 11.25, 22.15], [5.95, 6.92, 23.7], [5.96, 9.8, 23.47], [0.08, 11.34, 25.1], [6.05, 8.75, 24.97], [7.88, 8.5, 24.96], [5.99, 10.16, 26.12], [1.26, 10.32, 48.34], [4.17, 3.89, 49.14], [3.01, 3.07, 46.7], [2.99, 0.23, 46.6], [1.62, 10.59, 44.32], [4.26, 3.97, 44.32], [2.95, 3.01, 42.01], [2.95, 0.18, 42.01], [1.62, 10.59, 39.7], [4.26, 3.97, 39.7], [2.95, 3.01, 37.39], [2.95, 0.18, 37.4], [1.62, 10.59, 35.09], [4.26, 3.97, 35.09], [2.95, 3.01, 32.78], [2.95, 0.18, 32.78], [1.44, 10.66, 30.57], [4.14, 3.88, 30.4], [2.53, 2.85, 28.31], [2.63, 0.03, 28.02], [6.57, 2.77, 48.34], [1.51, 7.67, 49.14], [0.35, 6.84, 46.7], [0.33, 4.01, 46.6], [6.93, 3.04, 44.32], [1.6, 7.75, 44.32], [0.3, 6.78, 42.01], [0.29, 3.96, 42.01], [6.93, 3.04, 39.7], [1.6, 7.75, 39.7], [0.3, 6.78, 37.39], [0.29, 3.96, 37.4], [6.93, 3.04, 35.09], [1.6, 7.75, 35.09], [0.3, 6.78, 32.78], [0.29, 3.96, 32.78], [6.79, 3.06, 30.6], [1.88, 7.85, 30.66], [0.73, 6.87, 28.38], [0.1, 4.09, 28.44], [3.92, 6.54, 48.34], [6.82, 0.11, 49.14], [5.7, 10.62, 46.7], [5.68, 7.78, 46.6], [4.28, 6.82, 44.32], [6.92, 0.2, 44.32], [5.64, 10.56, 42.01], [5.64, 7.73, 42.01], [4.28, 6.82, 39.7], [6.92, 0.2, 39.7], [5.64, 10.56, 37.39], [5.64, 7.73, 37.4], [4.28, 6.82, 35.09], [6.92, 0.2, 35.09], [5.64, 10.56, 32.78], [5.64, 7.73, 32.78], [4.5, 6.66, 30.41], [6.75, 0.18, 30.35], [5.28, 10.16, 28.3], [5.89, 7.45, 28.05]], "largest_force_eV_per_A": 0.021}, "notes_on_the_results": {"warnings": ["BaTiO₃'s bare levels, and so the dipole, are those of its partly filled plane, and may be far from a real surface's. So may the line-up, where the crystals hardly bond.", "The joined cell has rearranged, moving an atom of O in BaTiO₃ by 2.6 Å, and another search could end elsewhere."]}, "run_times": ["structure search with the learned potential PET-MAD and D3 (200 atoms): 501 s on 16 vCPUs (AMD EPYC).", "r²SCAN+rVV10 potentials and edges of a bulk crystal in our DFT code, 2 runs (4 to 5 atoms): 4 to 8 s each on 16 vCPUs (AMD EPYC, Intel Xeon).", "HSE06 band edges of a bulk crystal in our DFT code, 2 runs (4 to 5 atoms): 6 to 8 s each on 16 vCPUs (AMD EPYC).", "r²SCAN+rVV10 relaxation of a slab in our DFT code, 5 runs (60 to 200 atoms): 111 to 1,747 s each on 16 vCPUs (AMD EPYC, Intel Xeon).", "r²SCAN+rVV10 single point of a slab in our DFT code, 5 runs (60 to 200 atoms): 54 to 696 s each on 16 vCPUs (AMD EPYC, Intel Xeon)."]}